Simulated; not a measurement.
{"formula": "Cs2LiHfSb2", "space_group": "Ibam", "property": "magnetic ground state among collinear orders", "method": {"name": "r²SCAN+rVV10", "program": "dft", "known_error": "On insulators without a U in our tests, it told rightly whether a magnet has a net moment or is an antiferromagnet in 124 of 135, missed measured ordered moments by 0.4 μB on average, and gave an order to 9 of 22 that really have none. Its competing phases and elements may have used any of our builds. Put on one zero, their energies agreed within 0.13 meV per atom in nine of ten, but about one magnetic run in fifty ended in another state."}, "notes": ["The moments are spins alone, and a site's is that within a sphere whose radius is about 0.4 of its atom's shortest bond.", "The values with spin–orbit coupling rest on a further run, with no atom moved and the spins started along c. All the others leave it out."], "caution": "Some of these results are doubtful; see the notes after them.", "values": {"magnetic_order": "antiferromagnetic", "kind_of_order_is_decided_in_this_method": true, "net_moment_μB_per_formula_unit": 0.0, "site_moments_μB": {"Hf": [0.53, -0.53]}, "with_spin_orbit": {"sizes_of_spin_moments_μB": {"Hf": 0.52}}, "without_it_on_the_same_k_points": {"sizes_of_spin_moments_μB": {"Hf": 0.53}}, "list_of_orders": [{"order": "the ground state's order (spins opposed in none of the Hf–Hf pairs at 3.45 Å, all at 7.07 Å and half at 9.48 Å)", "energy_meV_per_magnetic_atom": -1.5}, {"order": "spins opposed in none of the Hf–Hf pairs at 3.45 Å, none at 7.07 Å and all at 9.48 Å", "energy_meV_per_magnetic_atom": -1.0}, {"order": "parallel spins", "energy_meV_per_magnetic_atom": 0}, {"order": "spins opposed in half of the Hf–Hf pairs at 3.45 Å, none at 7.07 Å and half at 9.48 Å (0.2 μB on Hf)", "energy_meV_per_magnetic_atom": 94}]}, "structure": {"cell": {"a": 7.074, "b": 17.588, "c": 6.902}, "sites": [["Cs", "8j", 0.2237, 0.1804, 0], ["Li", "4a", 0, 0, 0.25], ["Hf", "4b", 0.5, 0, 0.25], ["Sb", "8j", 0.2362, 0.4119, 0]], "relaxed_in": "r²SCAN+rVV10", "starting_structure": "a guess, made by putting other elements into another crystal's structure, and relaxing or resizing it with learned potentials"}, "ground_state": {"method": "r²SCAN+rVV10", "program": "dft", "energy_above_hull_meV_per_atom": 1}, "notes_on_the_results": {"notes": ["By their coarse meshes of k-points, the list's energies can be several meV off.", "Spins are parallel out to 6.90 Å, and opposed in all of the Hf–Hf pairs at 7.07 Å and in all at 7.87 Å. The spins form alternating (110) layers, 6.6 Å apart.", "This is the lowest state found from ten collinear starts. The list's distances and energies, per Hf, are from rougher runs with fewer k-points, on the structure relaxed from parallel spins. With the full k-points, and relaxed only where that promised a gain, this state lies 1.3 meV per Hf below parallel spins. Relaxing this order promised next to no gain, so its structure is the one to which the parallel start relaxed. The list leaves out further states, from +95 up.", "The ground state's band edges weren't searched for again with spin–orbit coupling, so its gap with that may be too wide.", "Calculated moments can open a gap as narrow as this crystal's in one that is really a metal, as r²SCAN's do in TaSe₂, though a real gap may also be wider."]}}